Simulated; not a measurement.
{"series": "Core-level shifts of the host's atoms around a guest on a site of O in rock-salt MgO", "what_changes": "the guest and the charge, and with them at times the shape or the kind of site", "about": "These values are gathered from the members' own records, and the series may have further members that aren't given here. A pair of members is compared in the methods that have both. The methods disagree on it if two put it in opposite orders, each by more than any stated margin, and it's otherwise too close to tell if one is within that margin. Signs are counted likewise. A percentage is null where the mean size is within the margin. Agreement between methods doesn't show that they're right.", "quantities": [{"quantity": "the O 1s shift of any O that is bonded to H, or else of the defect's own O, or else of the one whose bonds it changes most, or if our count of bonds finds none, of the one within 5.5 Å that has the largest initial-state shift, against its own site in the perfect crystal (or, if it's on none, the mean of the sites), in eV", "methods_and_checks": ["Each is a ΔSCF shift in VASP, with a whole core hole, on r²SCAN's structure in a cell of 160 sites, and is positive for a higher binding energy. A small v is a vacancy. This method missed its lab check: r²SCAN's shifts of hosts' atoms were a mean 56% off those measured for the same bonds at surfaces, at interfaces and in films, mostly too large at charged defects and too small at neutral ones, and its shifts of guests were 89% off. That of Si–H in silicon had the wrong sign, and no metal's line was checked."], "members": [{"member": "C_O(+4)", "note": "The O is on or near a site of its own, 1.5 Å from the nearest part of the defect, and has 1 C at 1.47 Å and 6 Mg at 2.15 to 2.46 Å.", "r²SCAN": 3.75, "HSE06": 3.77, "PBEsol": 3.66}, {"member": "C_O(-2)", "note": "The O is on or near a site of its own, 3.1 Å from the nearest part of the defect, and has 6 Mg at 2.02 to 2.19 Å. It was chosen for its initial-state shift.", "r²SCAN": -1.15, "HSE06": -1.14, "PBEsol": -1.11}, {"member": "Cl_O(+1)", "note": "The O is on or near a site of its own, 4.3 Å from the nearest part of the defect, and has 6 Mg at 1.94 to 2.13 Å. It was chosen for its initial-state shift.", "r²SCAN": 0.53, "HSE06": 0.53, "PBEsol": 0.52}, {"member": "F_O(+1)", "note": "The O is on or near a site of its own, 2.9 Å from the nearest part of the defect, and has 6 Mg at 2.08 to 2.14 Å. It was chosen for its initial-state shift.", "r²SCAN": 0.48, "HSE06": 0.48, "PBEsol": 0.47}, {"member": "N_O(-1)", "note": "The O is on or near a site of its own, 3.0 Å from the nearest part of the defect, and has 6 Mg at 2.06 to 2.14 Å. It was chosen for its initial-state shift.", "r²SCAN": -0.54, "HSE06": -0.54, "PBEsol": -0.53}, {"member": "P_O(-1)", "note": "The O is on or near a site of its own, 3.1 Å from the nearest part of the defect, and has 6 Mg at 2.04 to 2.19 Å. It was chosen for its initial-state shift.", "r²SCAN": -0.71, "HSE06": -0.7, "PBEsol": -0.68}, {"member": "S_O(0)", "note": "The O is on or near a site of its own, 4.2 Å from the nearest part of the defect, and has 6 Mg at 1.97 to 2.13 Å. It was chosen for its initial-state shift.", "r²SCAN": 0.17, "HSE06": 0.17, "PBEsol": 0.16}], "agreement": {"margin": 0.1, "all methods": {"on_each_member's_sign": {"agree": 7, "disagree": 0}, "on_each_pair's_order": {"agree": 20, "disagree": 0, "too_close_to_tell": 1}}, "HSE06 against r²SCAN": {"on_each_member's_sign": {"agree": 7, "disagree": 0}, "on_each_pair's_order": {"agree": 20, "disagree": 0, "too_close_to_tell": 1}, "mean_difference": 0.00571, "mean_absolute_difference_as_percent_of_the_mean_size": 0.5, "mean_absolute_difference_in_changes_between_members_as_percent_of_their_mean_size": 0.5}, "PBEsol against r²SCAN": {"on_each_member's_sign": {"agree": 7, "disagree": 0}, "on_each_pair's_order": {"agree": 20, "disagree": 0, "too_close_to_tell": 1}, "mean_difference": -0.00571, "mean_absolute_difference_as_percent_of_the_mean_size": 2.7, "mean_absolute_difference_in_changes_between_members_as_percent_of_their_mean_size": 2.7}}}, {"quantity": "the Mg 2p shift of the defect's own Mg, or else of the one whose bonds it changes most, or if our count of bonds finds none, of the one within 5.5 Å that has the largest initial-state shift, against its own site in the perfect crystal (or, if it's on none, the mean of the sites), in eV", "methods_and_checks": ["Each is a ΔSCF shift in VASP, with a whole core hole, on r²SCAN's structure in a cell of 160 sites, and is positive for a higher binding energy. A small v is a vacancy. This method missed its lab check: r²SCAN's shifts of hosts' atoms were a mean 56% off those measured for the same bonds at surfaces, at interfaces and in films, mostly too large at charged defects and too small at neutral ones, and its shifts of guests were 89% off. That of Si–H in silicon had the wrong sign, and no metal's line was checked. In our test on one pair of gas molecules, the frozen core of this PAW file for Mg made the Mg 2p shift 13% larger than all-electron ΔSCF's in PySCF."], "members": [{"member": "C_O(+4)", "note": "The Mg is on or near a site of its own, 2.1 Å from the nearest part of the defect, and has 5 O at 1.94 to 2.17 Å and 1 C at 2.14 Å.", "r²SCAN": 1.84, "HSE06": 1.84, "PBEsol": 1.8}, {"member": "C_O(-2)", "note": "The Mg is on or near a site of its own, 2.1 Å from the nearest part of the defect, and has 1 C at 2.05 Å and 5 O at 2.16 to 2.19 Å.", "r²SCAN": -2.11, "HSE06": -2.09, "PBEsol": -1.97}, {"member": "Cl_O(+1)", "note": "The Mg is on or near a site of its own, 2.3 Å from the nearest part of the defect, and has 5 O at 1.94 to 2.12 Å and 1 Cl at 2.32 Å.", "r²SCAN": 0.67, "HSE06": 0.66, "PBEsol": 0.64}, {"member": "F_O(+1)", "note": "The Mg is on or near a site of its own, 2.2 Å from the nearest part of the defect, and has 5 O at 2.01 to 2.08 Å and 1 F at 2.21 Å.", "r²SCAN": 0.74, "HSE06": 0.74, "PBEsol": 0.72}, {"member": "N_O(-1)", "note": "The Mg is on or near a site of its own, 2.1 Å from the nearest part of the defect, and has 1 N at 2.05 Å and 5 O at 2.14 to 2.15 Å.", "r²SCAN": -1.03, "HSE06": -1.02, "PBEsol": -0.97}, {"member": "P_O(-1)", "note": "The Mg is on or near a site of its own, 2.3 Å from the nearest part of the defect, and has 5 O at 1.98 to 2.19 Å and 1 P at 2.27 Å.", "r²SCAN": -1.06, "HSE06": -1.04, "PBEsol": -0.99}, {"member": "S_O(0)", "note": "The Mg is on or near a site of its own, 2.3 Å from the nearest part of the defect, and has 5 O at 1.97 to 2.15 Å and 1 S at 2.28 Å.", "r²SCAN": -0.13, "HSE06": -0.13, "PBEsol": -0.12}], "agreement": {"margin": 0.1, "all methods": {"on_each_member's_sign": {"agree": 7, "disagree": 0}, "on_each_pair's_order": {"agree": 19, "disagree": 0, "too_close_to_tell": 2}}, "HSE06 against r²SCAN": {"on_each_member's_sign": {"agree": 7, "disagree": 0}, "on_each_pair's_order": {"agree": 19, "disagree": 0, "too_close_to_tell": 2}, "mean_difference": 0.00571, "mean_absolute_difference_as_percent_of_the_mean_size": 0.8, "mean_absolute_difference_in_changes_between_members_as_percent_of_their_mean_size": 0.8}, "PBEsol against r²SCAN": {"on_each_member's_sign": {"agree": 7, "disagree": 0}, "on_each_pair's_order": {"agree": 19, "disagree": 0, "too_close_to_tell": 2}, "mean_difference": 0.0271, "mean_absolute_difference_as_percent_of_the_mean_size": 4.9, "mean_absolute_difference_in_changes_between_members_as_percent_of_their_mean_size": 4.8}}}]}